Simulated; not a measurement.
{"formula": "Nb3MoTe8", "space_group": "Pm", "property": "Bader charges", "method": {"name": "r²SCAN+rVV10, with Bader's analysis of the density", "program": "our DFT code", "known_error": "In our tests on over 100 crystals, our DFT code's and VASP's mean charges of an element differed by 0.01 e in the median, and by about 0.3 e at most, in perchlorates, where our DFT code's match a calculation with all the electrons."}, "notes": ["Sites are numbered by element in the order of the structure's list, and are given only where an element's atoms differ by 0.05 e or more.", "A Bader charge is not an oxidation state: in a salt it's usually smaller, and in an alloy it also counts how the atoms share the space.", "Our own script averages the atoms' charges, and gives any maximum of the density on a bond between two like atoms of a non-metal or metalloid to those atoms.", "Electrons between the atoms, as in an electride, count as an atom's unless the density has a maximum there.", "The values leave out spin–orbit coupling.", "The remaining notes are on the crystal's structure and ground state.", "r²SCAN+rVV10 can give a metal moments that are too large, or that the real one lacks, and can choose the wrong order."], "values": {"mean_charges_e": {"Nb": 1.2, "Mo": 0.68, "Te": -0.53}, "charges_of_unlike_sites_e": {"Te1": -0.6, "Te2": -0.6, "Te3": -0.42, "Te4": -0.43, "Te5": -0.51, "Te6": -0.51, "Te7": -0.6, "Te8": -0.6}, "mean_basin_volumes_Å3": {"Nb": 15.7, "Mo": 16.8, "Te": 32.3}}, "structure": {"cell": {"a": 6.337, "b": 3.665, "c": 14.031, "beta": 98.65}, "sites": [["Nb", "1a", 0, 0, 0], ["Nb", "1a", 0.4893, 0, 0.4995], ["Nb", "1b", -0.0142, 0.5, 0.4998], ["Mo", "1b", 0.4744, 0.5, 1.0004], ["Te", "1a", 0.1101, 0, 0.3685], ["Te", "1a", 0.1981, 0, 0.6314], ["Te", "1a", 0.609, 0, 0.8756], ["Te", "1a", 0.6924, 0, 0.1253], ["Te", "1b", 0.1137, 0.5, 0.8673], ["Te", "1b", 0.2016, 0.5, 0.1336], ["Te", "1b", 0.6107, 0.5, 0.3671], ["Te", "1b", 0.6986, 0.5, 0.633]], "relaxed_in": "r²SCAN+rVV10", "starting_structure": "a guess, made by putting other elements into another crystal's structure, and relaxing or resizing it with learned potentials"}, "ground_state": {"method": "r²SCAN+rVV10", "program": "our DFT code", "energy_above_hull_meV_per_atom": 10, "magnetic_order": "antiferromagnetic"}, "run_times": {"this_property": ["Our DFT code, r²SCAN+rVV10 single point with Bader charges (24 atoms, 144 k-points, spin-polarised): 3.4 min on 16 vCPUs (AMD EPYC)."]}}